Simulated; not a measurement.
{"material": "P3₂21 SiO₂(10-10) on R-3m MgB₉N(0001)", "family": "junctions of semiconductors and insulators", "design": {"substrate": "MgB9N", "film": "SiO2", "fit": 1}, "method": "One abrupt interface between two stoichiometric slabs in vacuum, at 0 K, with the film strained to the substrate. Indices are on the axes of each space group's standard setting. Each crystal was relaxed beforehand in r²SCAN+rVV10 in VASP. The learned potential PET-MAD ranked its faces and endings, and with D3 chose the arrangement, and but for magnetic metals and some other magnets set the film's thinning and inner displacements and each slab's far face, which DFT holds as they are. r²SCAN+rVV10 in our DFT code (PAW, 480 eV, dipole correction) relaxed up to 6 Å on each side of the interface, and the same atoms of each slab alone, for up to three pairs of endings. The values are those of the pair with the highest work of separation less the cost of its two cuts, which is the potential's less what the bare slabs gain in DFT. That pair's bare film is then compared, by its shape, with a table, made once beforehand, of the substrates that this library's calculations relaxed for the same cut of its face. Here the most like of them lies clearly above the lowest in a cell that tiles this one, of those with no more paired anions. So the film is also started from that lowest slab, strained to fit, and relaxed and run in the same way as the search's. It ends 0.67 J/m² lower, so the work of separation, the film's bare levels and the dipole are that film's. The field that carries the film's band edges to the interface in the joined cell is still fitted with the search's own film. Band edges are those of the unstrained bulk crystals in HSE06, plus any spin–orbit shift, lined up by the atoms' potentials in each slab's middle, and followed to the interface along any field there.", "check_against_measurements": {"summary": "The valence offsets were compared with published measurements on 103 pairs, whatever face was measured, and the conduction offsets on 40, many of them derived from measured gaps. They were 0.91 and 0.93 eV off (root mean square). Half of the valence offsets were within 0.38 eV, but 19 missed by over 1 eV, and the worst by 3.9 eV. Sorted afterwards, those with a face that is said to be made neutral by a partly filled plane, or with a warning of a field, did no better than predicting no change, and those with a gap of over 6 eV were about 1.2 eV off. The work and the dipole are unchecked. About a fifth of the library was added after this comparison: most of its magnets, ordered alloys and semimetals, every crystal of over 24 atoms, and those with Pr, Nd or a noble gas.", "properties": {"valence offset": {"bar": "missed, with a mean error in a change of 0.92 eV, against a bar of 0.35 and 1.76 for predicting no change", "least_change_taken_as_resolved": "0.95 eV"}, "conduction offset": {"bar": "missed, with a mean error in a change of 0.70 eV, against a bar of 0.35 and 1.42 for predicting no change", "least_change_taken_as_resolved": "0.95 eV"}}}, "known_limit": "Our DFT code often warns that a k-mesh, which is shifted off Γ, lacks the crystal's symmetry. For 107 bulk crystals with that warning, the HSE06 gaps were within 0.1 eV of VASP's. Its effect on the slabs is untested.", "warnings": ["Nothing tests how far the two crystals would react in time, or whether this interface could be grown. Other faces, endings or oxygen contents can give very different values."], "caution": "Some of these results are doubtful; see the notes after them.", "substrate": {"formula": "MgB9N", "space_group": "R-3m", "lattice_lengths_A": [5.476, 5.476, 19.963], "face": "(0001)", "cells_in_the_ending": 1, "outer_planes_before_relaxing": "MgB₃, B₃ at 1.4 Å, N at 2.1 Å, B₃ at 2.4 Å", "on_the_relaxed_bare_face": "each element's outermost atom lies at a depth of 0.0 Å for B, 0.1 Å for Mg and 2.2 Å for N", "hse06_gap_eV": 2.35, "r2scan_rvv10_gap_without_spin_orbit_coupling_eV": 1.86, "spin_orbit_coupling_included": false, "bare_ionisation_energy_eV": 5.39, "bare_electron_affinity_eV": 3.04}, "film": {"formula": "SiO2", "space_group": "P3_221", "lattice_lengths_A": [4.874, 4.874, 5.383], "face": "(10-10)", "cells_in_the_ending": 1, "outer_planes_before_relaxing": "O, SiO at 0.7 Å, SiO at 1.2 Å, O at 1.9 Å", "on_the_relaxed_bare_face": "each element's outermost atom lies at a depth of 0.0 Å for O and 0.7 Å for Si", "note": "The lattice lengths are the unstrained crystal's, and the bare levels the strained film's.", "hse06_gap_eV": 7.86, "r2scan_rvv10_gap_without_spin_orbit_coupling_eV": 6.59, "spin_orbit_coupling_included": false, "bare_ionisation_energy_eV": 9.03, "bare_electron_affinity_eV": 1.16}, "fit": "2 cells of SiO₂(10-10) on 2 of MgB₉N(0001), with [0001] along [1-210], in 51.9 Å² and 222 atoms; the film is strained by +1.7% and −2.7% in the plane and +0.1% along its normal", "values": {"valence_offset_eV": -3.68, "conduction_offset_eV": 1.83, "work_of_separation_J_per_m2": 2.46, "shortest_distance_across_A": 1.43, "interface_dipole_eV": -0.04, "alignment": "straddling (type I), with the lower conduction edge in MgB₉N and the higher valence edge in MgB₉N"}, "standard_errors": {"valence_offset_eV": 0.05, "conduction_offset_eV": 0.05, "interface_dipole_eV": 0.05}, "definitions": {"valence_offset_eV": "The film's valence edge less the substrate's.", "conduction_offset_eV": "The film's conduction edge less the substrate's.", "work_of_separation_J_per_m2": "The energy to part the interface into two relaxed slabs, with the film still strained.", "shortest_distance_across_A": "The shortest distance between an atom of the substrate and one of the film.", "interface_dipole_eV": "How far joining raises the film's levels against the substrate's, from where a common vacuum level puts them.", "standard_errors": "Rough allowances for tied endings, a field in a slab, charge in r²SCAN's bands or a semimetal's gap on the k-mesh. They aren't statistical, and leave out the method's own error."}, "search": ["the learned potential PET-MAD, with D3's dispersion, relaxed 32 placings of 2 pairs of endings, and has a work of separation of 3.47 J/m² for this one, against its own bare slabs", "MgB₉N ends, before relaxing and in one cell of its face, in MgB₃, B₃ at 1.4 Å, N at 2.1 Å, B₃ at 2.4 Å", "SiO₂ ends, before relaxing and in one cell of its face, in O, SiO at 0.7 Å, SiO at 1.2 Å, O at 1.9 Å", "SiO₂ is chiral, and the search may have laid it in either hand"], "other_endings": ["with SiO₂ ending in O, Si at 0.6 Å, O at 1.1 Å, O at 1.7 Å, the search's own cells rank 0.36 J/m² behind in the same DFT, and that pair was taken no further"], "bonding": "shortest distance across 1.43 Å (O–B, the film's atom first); contacts within 1.17 times their covalent radii and 0.7 Å of both atoms' shortest: O–B 3.9 per nm² at 1.43–1.61 Å, Si–B 3.9 per nm² at 1.94–1.98 Å, O–Mg 3.9 per nm² at 2.07–2.11 Å, Si–Mg 1.9 per nm² at 2.79 Å", "structure": {"cell_A": [[5.476, 0.0, 0.0], [0.0, 9.484, 0.0], [0.0, 0.0, 56.0]], "symbols": "Mg B B B B B B N B B B B B B N B B B B B B Mg Mg B B B B B B N B B B B B B N B B B B B B Mg Mg B B B B B B N B B B B B B N B B B B B B Mg Mg B B B B B B N B B B B B B N B B B B B B Mg Mg B B B B B B N B B B B B B N B B B B B B Mg Mg B B B B B B N B B B B B B N B B B B B B Mg O Si O O O Si Si O O O Si O O O Si Si O O O Si O O O Si Si O O O Si O O O Si Si O O O Si O O O Si Si O O O Si O O O Si Si O O O Si O O O Si Si O O O Si O O O Si Si O O O Si O O O Si Si O O O Si O O O Si Si O O", "substrate_atoms": 132, "positions_from_the_learned_potential_A": [[2.71, 4.75, 7.53], [3.55, 2.05, 7.62], [1.94, 2.05, 7.63], [2.74, 0.66, 7.63], [4.6, 2.66, 8.77], [0.87, 2.66, 8.77], [0.0, 4.17, 8.77], [2.74, 4.74, 9.59], [1.45, 4.0, 9.86], [4.03, 4.0, 9.86], [0.0, 1.49, 9.86], [4.02, 2.32, 10.47], [1.46, 2.32, 10.47], [2.74, 0.1, 10.47], [2.74, 1.58, 10.82], [0.88, 3.67, 11.52], [4.59, 3.67, 11.52], [0.0, 2.14, 11.52], [1.87, 4.24, 12.77], [3.61, 4.24, 12.77], [-0.0, 1.01, 12.77], [2.74, 1.58, 12.91], [5.48, 3.16, 14.08], [0.87, 0.5, 14.22], [4.6, 0.5, 14.22], [2.74, 3.74, 14.22], [1.85, 1.07, 15.47], [3.62, 1.07, 15.47], [2.74, 2.6, 15.47], [5.48, 3.16, 16.16], [4.19, 2.42, 16.5], [1.28, 2.42, 16.5], [5.48, 4.64, 16.5], [1.28, 0.74, 17.14], [4.19, 0.74, 17.14], [2.74, 3.26, 17.14], [0.0, 0.0, 17.48], [3.62, 2.09, 18.17], [1.85, 2.09, 18.17], [2.74, 0.56, 18.17], [4.6, 2.66, 19.43], [0.87, 2.66, 19.43], [-0.0, 4.17, 19.43], [0.0, 0.0, 19.57], [2.74, 1.58, 20.73], [0.87, 3.66, 20.87], [4.6, 3.66, 20.87], [5.48, 2.16, 20.87], [1.86, 4.23, 22.12], [3.62, 4.24, 22.13], [5.47, 1.02, 22.13], [2.74, 1.58, 22.82], [1.46, 0.83, 23.15], [4.02, 0.84, 23.19], [2.75, 3.06, 23.17], [1.29, 3.88, 23.77], [4.19, 3.9, 23.79], [5.47, 1.68, 23.8], [0.01, 3.16, 24.08], [0.91, 0.5, 24.83], [4.59, 0.56, 24.9], [2.75, 3.69, 24.87], [2.17, 0.89, 25.78], [3.65, 1.11, 26.32], [2.56, 2.58, 26.14], [5.06, 3.34, 26.1], [5.45, 0.01, 7.53], [0.81, 6.79, 7.62], [4.67, 6.79, 7.63], [0.0, 5.4, 7.63], [1.87, 7.4, 8.77], [3.61, 7.4, 8.77], [2.74, 8.91, 8.77], [0.0, 9.48, 9.59], [4.19, 8.74, 9.86], [1.29, 8.74, 9.86], [2.74, 6.23, 9.86], [1.28, 7.06, 10.47], [4.19, 7.06, 10.47], [0.0, 4.84, 10.47], [0.0, 6.32, 10.82], [3.62, 8.41, 11.52], [1.86, 8.41, 11.52], [2.74, 6.89, 11.52], [4.6, 8.98, 12.77], [0.87, 8.98, 12.77], [2.74, 5.75, 12.77], [0.0, 6.32, 12.91], [2.74, 7.9, 14.08], [3.61, 5.25, 14.22], [1.87, 5.25, 14.22], [-0.0, 8.48, 14.22], [4.59, 5.81, 15.47], [0.89, 5.81, 15.47], [5.48, 7.35, 15.47], [2.74, 7.9, 16.16], [1.45, 7.16, 16.5], [4.02, 7.16, 16.5], [2.74, 9.39, 16.5], [4.02, 5.48, 17.14], [1.45, 5.48, 17.14], [0.0, 8.0, 17.14], [2.74, 4.74, 17.48], [0.89, 6.83, 18.17], [4.59, 6.83, 18.17], [5.48, 5.3, 18.17], [1.87, 7.4, 19.43], [3.61, 7.4, 19.43], [2.74, 8.91, 19.43], [2.74, 4.74, 19.57], [5.48, 6.32, 20.73], [3.61, 8.41, 20.87], [1.87, 8.41, 20.87], [2.74, 6.9, 20.87], [4.58, 8.97, 22.14], [0.88, 8.97, 22.12], [2.74, 5.77, 22.13], [5.47, 6.32, 22.83], [4.18, 5.59, 23.19], [1.28, 5.58, 23.15], [5.47, 7.81, 23.17], [4.02, 8.65, 23.82], [1.45, 8.63, 23.78], [2.74, 6.42, 23.81], [2.73, 7.9, 24.14], [3.61, 5.29, 24.9], [1.83, 5.21, 24.82], [5.47, 8.46, 24.85], [4.54, 5.88, 26.28], [0.56, 5.69, 25.72], [0.17, 7.31, 26.03], [3.1, 7.93, 26.27], [3.33, 8.62, 48.47], [2.62, 4.35, 47.23], [1.24, 8.48, 46.67], [3.13, 5.45, 46.17], [0.06, 6.42, 45.52], [0.64, 7.9, 45.29], [4.29, 5.52, 45.03], [4.86, 8.78, 44.76], [1.84, 7.92, 44.2], [3.64, 6.06, 43.66], [2.46, 6.98, 43.05], [1.27, 6.06, 42.47], [3.11, 7.89, 41.88], [0.06, 8.78, 41.31], [0.66, 5.52, 41.08], [4.29, 7.89, 40.79], [4.9, 6.41, 40.56], [1.85, 5.52, 39.98], [3.68, 8.42, 39.4], [2.48, 4.6, 38.82], [1.28, 8.42, 38.24], [3.11, 5.52, 37.66], [0.06, 6.41, 37.08], [0.66, 7.89, 36.85], [4.29, 5.52, 36.56], [4.9, 8.78, 36.33], [1.85, 7.89, 35.76], [3.68, 6.05, 35.17], [2.48, 6.97, 34.59], [1.28, 6.05, 34.02], [3.11, 7.89, 33.43], [0.06, 8.78, 32.86], [0.66, 5.52, 32.63], [4.3, 7.89, 32.35], [4.9, 6.42, 32.1], [1.81, 5.48, 31.46], [3.69, 8.44, 30.95], [2.5, 4.54, 30.36], [1.4, 8.35, 29.68], [3.01, 5.37, 29.04], [0.02, 6.2, 29.01], [0.46, 7.7, 28.57], [4.39, 5.33, 28.17], [4.55, 8.53, 28.22], [1.22, 7.63, 27.11], [3.33, 3.88, 48.47], [2.62, 9.09, 47.23], [1.24, 3.74, 46.67], [3.13, 0.71, 46.17], [0.06, 1.68, 45.52], [0.64, 3.16, 45.29], [4.29, 0.78, 45.03], [4.86, 4.04, 44.76], [1.84, 3.18, 44.2], [3.64, 1.32, 43.66], [2.46, 2.24, 43.05], [1.27, 1.31, 42.47], [3.11, 3.15, 41.88], [0.06, 4.04, 41.31], [0.66, 0.77, 41.08], [4.29, 3.14, 40.79], [4.9, 1.67, 40.56], [1.85, 0.78, 39.98], [3.68, 3.68, 39.4], [2.48, 9.34, 38.82], [1.28, 3.68, 38.24], [3.11, 0.78, 37.66], [0.06, 1.67, 37.08], [0.66, 3.14, 36.85], [4.29, 0.77, 36.56], [4.9, 4.04, 36.33], [1.85, 3.15, 35.76], [3.68, 1.31, 35.17], [2.48, 2.23, 34.59], [1.28, 1.31, 34.02], [3.11, 3.15, 33.43], [0.06, 4.04, 32.86], [0.66, 0.77, 32.63], [4.3, 3.14, 32.36], [4.9, 1.67, 32.1], [1.81, 0.75, 31.5], [3.76, 3.74, 30.96], [2.49, 9.34, 30.36], [1.44, 3.42, 29.85], [3.04, 0.89, 29.24], [0.15, 1.34, 28.73], [0.75, 2.83, 28.55], [4.23, 0.68, 28.16], [4.9, 3.74, 28.15], [1.55, 2.94, 27.13]], "relaxed_positions_A": [[2.71, 4.75, 7.53], [3.55, 2.05, 7.62], [1.94, 2.05, 7.63], [2.74, 0.66, 7.63], [4.6, 2.66, 8.77], [0.87, 2.66, 8.77], [0.0, 4.17, 8.77], [2.74, 4.74, 9.59], [1.45, 4.0, 9.86], [4.03, 4.0, 9.86], [0.0, 1.49, 9.86], [4.02, 2.32, 10.47], [1.46, 2.32, 10.47], [2.74, 0.1, 10.47], [2.74, 1.58, 10.82], [0.88, 3.67, 11.52], [4.59, 3.67, 11.52], [0.0, 2.14, 11.52], [1.87, 4.24, 12.77], [3.61, 4.24, 12.77], [0.0, 1.01, 12.77], [2.74, 1.58, 12.91], [5.48, 3.16, 14.08], [0.87, 0.5, 14.22], [4.6, 0.5, 14.22], [2.74, 3.74, 14.22], [1.85, 1.07, 15.47], [3.62, 1.07, 15.47], [2.74, 2.6, 15.47], [5.48, 3.16, 16.16], [4.19, 2.42, 16.5], [1.28, 2.42, 16.5], [5.48, 4.64, 16.5], [1.28, 0.74, 17.14], [4.19, 0.74, 17.14], [2.74, 3.26, 17.14], [0.0, 0.0, 17.48], [3.62, 2.09, 18.17], [1.85, 2.09, 18.17], [2.74, 0.56, 18.17], [4.6, 2.66, 19.43], [0.87, 2.66, 19.43], [0.0, 4.17, 19.43], [0.0, 0.0, 19.57], [2.74, 1.58, 20.73], [0.87, 3.66, 20.87], [4.6, 3.66, 20.87], [5.48, 2.16, 20.87], [1.86, 4.23, 22.12], [3.62, 4.24, 22.12], [5.47, 1.02, 22.13], [2.74, 1.58, 22.81], [1.46, 0.84, 23.14], [4.02, 0.84, 23.17], [2.75, 3.05, 23.15], [1.29, 3.88, 23.78], [4.19, 3.9, 23.79], [5.47, 1.69, 23.8], [0.01, 3.16, 24.08], [0.89, 0.51, 24.83], [4.56, 0.55, 24.87], [2.75, 3.68, 24.86], [2.17, 0.72, 25.82], [3.61, 1.03, 26.32], [2.53, 2.57, 26.14], [5.17, 3.56, 26.07], [5.45, 0.01, 7.53], [0.81, 6.79, 7.62], [4.67, 6.79, 7.63], [0.0, 5.4, 7.63], [1.87, 7.4, 8.77], [3.61, 7.4, 8.77], [2.74, 8.91, 8.77], [0.0, 9.48, 9.59], [4.19, 8.74, 9.86], [1.29, 8.74, 9.86], [2.74, 6.23, 9.86], [1.28, 7.06, 10.47], [4.19, 7.06, 10.47], [0.0, 4.84, 10.47], [0.0, 6.32, 10.82], [3.62, 8.41, 11.52], [1.86, 8.41, 11.52], [2.74, 6.89, 11.52], [4.6, 8.98, 12.77], [0.87, 8.98, 12.77], [2.74, 5.75, 12.77], [0.0, 6.32, 12.91], [2.74, 7.9, 14.08], [3.61, 5.25, 14.22], [1.87, 5.25, 14.22], [0.0, 8.48, 14.22], [4.59, 5.81, 15.47], [0.89, 5.81, 15.47], [5.48, 7.35, 15.47], [2.74, 7.9, 16.16], [1.45, 7.16, 16.5], [4.02, 7.16, 16.5], [2.74, 9.39, 16.5], [4.02, 5.48, 17.14], [1.45, 5.48, 17.14], [0.0, 8.0, 17.14], [2.74, 4.74, 17.48], [0.89, 6.83, 18.17], [4.59, 6.83, 18.17], [5.48, 5.3, 18.17], [1.87, 7.4, 19.43], [3.61, 7.4, 19.43], [2.74, 8.91, 19.43], [2.74, 4.74, 19.57], [5.48, 6.32, 20.73], [3.61, 8.41, 20.87], [1.87, 8.41, 20.87], [2.74, 6.9, 20.87], [4.59, 8.98, 22.13], [0.88, 8.98, 22.12], [2.75, 5.77, 22.13], [5.47, 6.32, 22.83], [4.19, 5.59, 23.18], [1.29, 5.58, 23.15], [5.47, 7.81, 23.15], [4.01, 8.65, 23.8], [1.45, 8.63, 23.79], [2.74, 6.43, 23.8], [2.73, 7.9, 24.12], [3.61, 5.29, 24.9], [1.83, 5.23, 24.83], [5.45, 8.45, 24.84], [4.51, 5.89, 26.31], [0.58, 5.72, 25.75], [0.12, 7.29, 26.02], [3.06, 7.78, 26.24], [3.32, 8.55, 48.49], [2.6, 4.27, 47.25], [1.22, 8.41, 46.69], [3.12, 5.38, 46.19], [0.04, 6.35, 45.54], [0.62, 7.83, 45.3], [4.27, 5.45, 45.05], [4.85, 8.71, 44.78], [1.82, 7.85, 44.22], [3.63, 5.99, 43.68], [2.45, 6.91, 43.06], [1.26, 5.98, 42.49], [3.09, 7.82, 41.9], [0.04, 8.71, 41.33], [0.65, 5.44, 41.1], [4.28, 7.81, 40.8], [4.88, 6.34, 40.58], [1.84, 5.45, 40.0], [3.66, 8.35, 39.42], [2.46, 4.52, 38.84], [1.27, 8.35, 38.26], [3.09, 5.45, 37.68], [0.04, 6.34, 37.1], [0.65, 7.81, 36.87], [4.28, 5.44, 36.58], [4.88, 8.71, 36.35], [1.84, 7.82, 35.78], [3.66, 5.98, 35.19], [2.46, 6.9, 34.61], [1.27, 5.98, 34.03], [3.09, 7.82, 33.45], [0.04, 8.71, 32.88], [0.65, 5.44, 32.65], [4.28, 7.82, 32.36], [4.88, 6.35, 32.14], [1.8, 5.4, 31.5], [3.67, 8.4, 30.98], [2.48, 4.48, 30.36], [1.37, 8.29, 29.74], [3.0, 5.32, 29.08], [-0.0, 6.16, 29.04], [0.44, 7.65, 28.59], [4.36, 5.31, 28.16], [4.53, 8.5, 28.32], [1.2, 7.64, 27.15], [3.32, 3.81, 48.49], [2.6, 9.02, 47.25], [1.22, 3.67, 46.69], [3.12, 0.64, 46.19], [0.04, 1.61, 45.54], [0.62, 3.09, 45.3], [4.27, 0.7, 45.05], [4.85, 3.96, 44.78], [1.82, 3.1, 44.22], [3.63, 1.25, 43.68], [2.45, 2.17, 43.06], [1.26, 1.24, 42.49], [3.09, 3.08, 41.9], [0.04, 3.97, 41.33], [0.65, 0.7, 41.1], [4.28, 3.07, 40.8], [4.88, 1.6, 40.58], [1.84, 0.71, 40.0], [3.66, 3.6, 39.42], [2.46, 9.27, 38.84], [1.27, 3.6, 38.26], [3.09, 0.71, 37.68], [0.04, 1.6, 37.1], [0.65, 3.07, 36.87], [4.28, 0.7, 36.58], [4.88, 3.97, 36.35], [1.84, 3.08, 35.78], [3.66, 1.23, 35.19], [2.46, 2.15, 34.61], [1.27, 1.23, 34.03], [3.09, 3.08, 33.45], [0.04, 3.97, 32.88], [0.65, 0.7, 32.65], [4.29, 3.07, 32.36], [4.88, 1.59, 32.13], [1.81, 0.7, 31.54], [3.73, 3.66, 30.97], [2.47, 9.29, 30.37], [1.42, 3.36, 29.84], [3.03, 0.86, 29.27], [0.13, 1.3, 28.71], [0.71, 2.79, 28.54], [4.2, 0.62, 28.16], [4.87, 3.69, 28.16], [1.57, 2.92, 27.13]], "largest_force_eV_per_A": 0.079}, "notes_on_the_results": {"warnings": ["The slab of MgB₉N carries a field, by which its levels are put 0.36 eV lower at the interface than in its middle. The values are less sure for that.", "Alone, the slab of MgB₉N has states deep in its gap, as a face that isn't fully reconstructed does. Its bare levels, the dipole and the work may therefore be far from a real surface's, and so may the line-up where the crystals hardly bond.", "The joined cell has next to no gap in r²SCAN, so the offsets depend on how the states there are filled.", "Alone, the slab of SiO₂ has rearranged, moving an atom of O by 2.5 Å. Its bare levels are that slab's, and the work is measured against it.", "The joined cell is the search's own, and wasn't started again from the lower bare film, so it may not be the lowest. A lower one would have a higher work, and could have another line-up and dipole.", "The comparison with measurements had each search's own bare slabs and joined cell, so it doesn't test a work that is found this way."]}, "run_times": ["structure search with the learned potential PET-MAD and D3 (222 atoms): 841 s on 16 vCPUs (AMD EPYC).", "r²SCAN+rVV10 potentials and edges of a bulk crystal in our DFT code, 2 runs (9 to 22 atoms): 4 to 8 s each on 16 vCPUs (AMD EPYC).", "HSE06 band edges of a bulk crystal in our DFT code, 2 runs (9 to 22 atoms): 10 to 16 s each on 16 vCPUs (AMD EPYC, Intel Xeon).", "r²SCAN+rVV10 relaxation of a slab in our DFT code, 6 runs (90 to 222 atoms): 133 to 752 s each on 16 vCPUs (AMD EPYC, Intel Xeon).", "r²SCAN+rVV10 single point of a slab in our DFT code, 5 runs (90 to 222 atoms): 22 to 104 s each on 16 vCPUs (AMD EPYC, Intel Xeon).", "r²SCAN+rVV10 relaxation of the film that starts from the table's slab in our DFT code (90 atoms): 92 s on 16 vCPUs (Intel Xeon).", "r²SCAN+rVV10 single point of the film that starts from the table's slab in our DFT code (90 atoms): 59 s on 16 vCPUs (Intel Xeon).", "HSE06 band edges of MgB₉N, at listed points and over the zone, in our DFT code (22 atoms): 15 s on 16 vCPUs (AMD EPYC).", "HSE06 band edges of SiO₂, at listed points and over the zone, in our DFT code (9 atoms): 8 s on 16 vCPUs (AMD EPYC)."]}